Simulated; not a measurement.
{"material": "Fm-3m ScB₁₂(110) on Fm-3m Rb₂SnCl₆(110)", "family": "metals on semiconductors and insulators", "design": {"substrate": "Rb2SnCl6", "film": "ScB12", "fit": 1}, "method": "One abrupt interface between two stoichiometric slabs in vacuum, at 0 K, with the film strained to the substrate. Indices are on the axes of each space group's standard setting. Each crystal was relaxed beforehand in r²SCAN+rVV10 in VASP. The learned potential PET-MAD ranked its faces and endings, and with D3 chose the arrangement, and but for magnetic metals and some other magnets set the film's thinning and inner displacements and each slab's far face, which DFT holds as they are. r²SCAN+rVV10 in our DFT code (PAW, 480 eV, dipole correction) relaxed up to 6 Å on each side of the interface, and the same atoms of each slab alone, for up to three pairs of endings. The values are those of the pair with the highest work of separation less the cost of its two cuts, which is the potential's less what the bare slabs gain in DFT. Band edges are those of the unstrained bulk crystals in HSE06, plus any spin–orbit shift from r²SCAN in VASP, lined up by the atoms' potentials in each slab's middle, and followed to the interface along any field there.", "check_against_measurements": {"summary": "The barriers were compared with published measurements on 249 pairs, whatever face was measured and with a pair's two barriers related by its measured gap, and were 0.45 eV off for electrons and 0.53 for holes (root mean square), with the largest misses on wide gaps. Their differences between two substrates under one metal beat predicting none, though for electrons only narrowly without the gaps of over 5 eV, but those between two metals on one substrate didn't: they were 0.44 eV off against 0.38, though 70% of those measured at 0.2 eV or more had the right sign. The works were compared with those of 62 pairs, mostly from liquid drops on ceramics or glass and then raised by 28% (the median by which the solid metals' calculated surface energies exceed their liquids' measured surface tensions), and were 0.76 J/m² too high on average, most of all on nitrides, SiC and diamond, and their differences were worse than predicting none (1.04 against 0.54 J/m²). The dipole is unchecked. Where two metals' barriers were calculated to differ by 0.65 eV or more, the measured difference was typically a third of that, so a ranking of metals is the calculation's, and may not hold in real contacts. The 25 electron barriers that were calculated at 0.6 eV or less, with 1.5 eV or more for holes, were 0.5 eV too low on average. About a fifth of the library was added after this comparison: most of its magnets, ordered alloys and semimetals, every crystal of over 24 atoms, and those with Pr, Nd or a noble gas. Eleven electron barriers with those metals, seven of them Cr's, were then 0.77 eV off, or 0.43 without Cr on BN, which was 2.2 eV too low. Three more were stopped unfinished.", "properties": {"electron barrier": {"bar": "missed, with an error in a change of substrate of 0.63 eV, against a bar of 0.40 and 1.31 for predicting no change", "least_change_taken_as_resolved": "0.65 eV"}, "hole barrier": {"bar": "missed, with an error in a change of substrate of 0.80 eV, against a bar of 0.40 and 1.71 for predicting no change", "least_change_taken_as_resolved": "0.8 eV"}}, "failed": {"a barrier's change between two metals on one substrate": "an error of 0.44 eV, against a bar of 0.40 and 0.38 for predicting no change", "work of separation": "an error in a change of 1.04 J/m², against a bar of 0.45 and 0.54 for predicting no change"}}, "known_limit": "Against measurements of liquid metals on crystals with a gap, this method's works of separation did worse than predicting no change. They are those of ideal, clean faces, and can be many times the measured ones, above all on diamond, SiC and nitrides. Our DFT code often warns that a k-mesh, which is shifted off Γ, lacks the crystal's symmetry. For 107 bulk crystals with that warning, the HSE06 gaps were within 0.1 eV of VASP's. Its effect on the slabs is untested.", "warnings": ["Nothing tests how far the two crystals would react in time, or whether this interface could be grown. Other faces, endings or oxygen contents can give very different values."], "caution": "Some of these results are doubtful; see the notes after them.", "substrate": {"formula": "Rb2SnCl6", "space_group": "Fm-3m", "lattice_lengths_A": [10.023, 10.023, 10.023], "face": "(110)", "cells_in_the_ending": 1, "outer_planes_before_relaxing": "Cl₂, Rb₂SnCl₂ at 1.7 Å (the cut goes through a plane of Cl₄, and leaves it partly filled, with Cl₂)", "on_the_relaxed_bare_face": "each element's outermost atom lies at a depth of 0.0 Å for Cl, 1.6 Å for Sn and 1.8 Å for Rb", "hse06_gap_eV": 3.78, "r2scan_rvv10_gap_without_spin_orbit_coupling_eV": 2.93, "spin_orbit_coupling_included": true, "bare_ionisation_energy_eV": 8.23, "bare_electron_affinity_eV": 4.45}, "film": {"formula": "ScB12", "space_group": "Fm-3m", "lattice_lengths_A": [7.398, 7.398, 7.398], "face": "(110)", "cells_in_the_ending": 1, "outer_planes_before_relaxing": "B₅, B₅ at 0.9 Å, ScB₂ at 1.8 Å, B₅ at 2.6 Å", "on_the_relaxed_bare_face": "each element's outermost atom lies at a depth of 0.0 Å for B and 1.7 Å for Sc", "note": "The lattice lengths are the unstrained crystal's, and the bare levels the strained film's.", "bare_work_function_eV": 5.5}, "fit": "2 cells of ScB₁₂(110) on 1 of Rb₂SnCl₆(110), with [001] along [1-10], in 71.0 Å² and 158 atoms; the film is strained by −4.2% and −4.2% in the plane and +1.2% along its normal", "values": {"electron_barrier_eV": 0.49, "hole_barrier_eV": 3.28, "work_of_separation_J_per_m2": 1.23, "shortest_distance_across_A": 1.82, "interface_dipole_eV": 0.56}, "standard_errors": {}, "definitions": {"electron_barrier_eV": "The substrate's conduction edge less the Fermi level.", "hole_barrier_eV": "The Fermi level less the substrate's valence edge.", "work_of_separation_J_per_m2": "The energy to part the interface into two relaxed slabs, with the film still strained.", "shortest_distance_across_A": "The shortest distance between an atom of the substrate and one of the film.", "interface_dipole_eV": "How far joining raises the film's levels against the substrate's, from where a common vacuum level puts them."}, "search": ["the learned potential PET-MAD, with D3's dispersion, relaxed 32 placings of 2 pairs of endings, and has a work of separation of 1.42 J/m² for this one", "Rb₂SnCl₆ ends, before relaxing and in one cell of its face, in Cl₂, Rb₂SnCl₂ at 1.7 Å (the cut goes through a plane of Cl₄, and leaves it partly filled, with Cl₂)", "ScB₁₂ ends, before relaxing and in one cell of its face, in B₅, B₅ at 0.9 Å, ScB₂ at 1.8 Å, B₅ at 2.6 Å"], "other_endings": ["in the same DFT with ScB₁₂ ending in ScB₂, B₅ at 0.9 Å, B₅ at 1.7 Å, ScB₂ at 2.6 Å, which ranks 0.19 J/m² behind: electron barrier 0.04 eV, hole barrier 3.74 eV, dipole −0.94 eV and work of separation 1.30 J/m², with a bare work function of 3.55 eV for ScB₁₂ and B–Cl nearest across (its joined cell's furthest atom, of Cl, moved 2.15 Å; less sure, for charge in r²SCAN's own bands, a rearranged joined cell, the start of a reaction or of mixing and a slab that may have changed form)"], "bonding": "shortest distance across 1.82 Å (B–Cl, the film's atom first); contacts within 1.17 times their covalent radii and 0.7 Å of both atoms' shortest: B–Cl 5.6 per nm² at 1.82–2.03 Å", "structure": {"cell_A": [[7.087, 0.0, 0.0], [0.0, 10.023, 0.0], [0.0, 0.0, 48.0]], "symbols": "Cl Cl Rb Rb Sn Cl Cl Cl Cl Cl Cl Rb Rb Sn Cl Cl Cl Cl Cl Cl Rb Rb Sn Cl Cl Cl Cl Cl Cl Rb Rb Sn Cl Cl Cl Cl Cl Cl Rb Rb Sn Cl Cl Cl Cl Cl Cl Rb Rb Sn Cl Cl Cl Cl Sc B B B B B B B B B B B B Sc B B B B B B B B B B B B Sc B B B B B B B B B B B B Sc B B B B B B B B B B B B Sc B B B B B B B B B B B B Sc B B B B B B B B B B B B Sc B B B B B B B B B B B B Sc B B B B B B B B B B B B", "substrate_atoms": 54, "positions_from_the_learned_potential_A": [[1.76, 5.02, 7.44], [5.32, 5.01, 7.45], [0.0, 7.34, 9.29], [7.09, 2.68, 9.28], [3.54, 5.01, 9.07], [3.54, 2.56, 9.14], [3.55, 7.46, 9.15], [5.23, 5.01, 10.88], [1.85, 5.01, 10.88], [5.38, 0.0, 10.93], [1.71, 10.02, 10.93], [3.54, 2.52, 12.68], [3.54, 7.5, 12.68], [0.0, 0.0, 12.69], [7.08, 7.58, 12.7], [0.0, 2.45, 12.7], [1.73, 10.02, 14.41], [5.36, 10.02, 14.41], [1.82, 5.01, 14.5], [5.27, 5.01, 14.5], [0.0, 7.52, 16.23], [0.0, 2.51, 16.23], [3.54, 5.01, 16.23], [3.54, 2.57, 16.23], [3.54, 7.45, 16.23], [5.27, 5.01, 17.95], [1.82, 5.01, 17.95], [5.36, 10.02, 18.04], [1.73, 10.02, 18.04], [3.54, 2.51, 19.77], [3.54, 7.52, 19.77], [0.0, 0.0, 19.77], [0.0, 7.58, 19.77], [0.0, 2.44, 19.77], [1.73, 0.0, 21.5], [5.36, 0.0, 21.5], [1.82, 5.01, 21.59], [5.27, 5.01, 21.59], [0.01, 7.59, 23.36], [7.04, 2.51, 23.18], [3.55, 4.95, 23.31], [3.55, 2.54, 23.24], [3.54, 7.4, 23.37], [5.23, 4.92, 25.11], [1.78, 4.91, 25.08], [5.13, 0.21, 25.45], [1.68, 0.27, 24.96], [2.85, 2.6, 27.34], [3.55, 7.46, 26.68], [0.05, 0.21, 26.9], [0.24, 7.72, 26.78], [5.6, 3.23, 28.81], [1.97, 9.56, 29.41], [5.22, 9.23, 28.92], [5.45, 6.19, 40.08], [1.95, 7.94, 40.53], [1.95, 9.49, 40.56], [5.49, 8.52, 39.37], [0.94, 0.33, 39.51], [2.9, 7.07, 39.45], [2.95, 0.32, 39.49], [1.0, 7.07, 39.45], [6.77, 9.57, 38.67], [4.11, 7.88, 38.61], [4.2, 9.57, 38.66], [6.86, 7.88, 38.62], [1.94, 6.17, 38.36], [1.94, 8.72, 37.65], [5.49, 0.41, 37.91], [5.49, 7.11, 37.95], [1.94, 6.19, 36.7], [4.4, 7.84, 36.8], [6.56, 9.63, 36.81], [6.58, 7.84, 36.8], [4.42, 9.63, 36.81], [3.25, 7.06, 35.9], [0.63, 0.37, 35.91], [0.64, 7.06, 35.9], [3.26, 0.37, 35.9], [5.49, 8.72, 35.82], [5.49, 6.22, 35.18], [1.94, 7.92, 35.19], [1.94, 9.58, 35.09], [5.48, 8.5, 34.08], [0.61, 0.36, 34.22], [3.04, 7.13, 34.09], [3.27, 0.36, 34.22], [0.85, 7.13, 34.08], [6.46, 9.69, 33.29], [4.11, 8.01, 33.09], [4.49, 9.69, 33.3], [6.84, 8.03, 33.09], [1.95, 6.25, 33.1], [1.93, 8.9, 32.7], [5.45, 0.33, 31.92], [5.48, 7.05, 32.78], [1.93, 6.14, 31.47], [4.52, 7.56, 31.37], [6.84, 9.33, 31.59], [6.35, 7.65, 31.39], [4.06, 9.28, 31.64], [3.66, 6.2, 30.74], [0.91, 0.31, 30.87], [0.18, 6.44, 30.83], [2.96, 0.3, 30.9], [5.42, 8.93, 30.7], [5.45, 1.18, 40.08], [1.95, 2.93, 40.53], [1.95, 4.48, 40.56], [5.49, 3.51, 39.37], [0.94, 5.34, 39.51], [2.9, 2.05, 39.45], [2.95, 5.33, 39.49], [1.0, 2.06, 39.45], [6.77, 4.56, 38.67], [4.11, 2.87, 38.61], [4.2, 4.55, 38.66], [6.86, 2.87, 38.62], [1.94, 1.16, 38.36], [1.94, 3.7, 37.65], [5.49, 5.42, 37.91], [5.49, 2.1, 37.95], [1.94, 1.18, 36.7], [4.4, 2.83, 36.8], [6.56, 4.62, 36.81], [6.58, 2.83, 36.8], [4.42, 4.62, 36.81], [3.25, 2.05, 35.9], [0.63, 5.38, 35.91], [0.64, 2.05, 35.9], [3.26, 5.38, 35.9], [5.49, 3.71, 35.82], [5.48, 1.22, 35.12], [1.94, 2.87, 35.1], [1.95, 4.52, 35.2], [5.49, 3.92, 34.04], [0.88, 5.29, 34.06], [3.25, 2.07, 34.19], [3.03, 5.29, 34.05], [0.64, 2.07, 34.19], [6.87, 4.4, 33.09], [4.48, 2.74, 33.23], [4.13, 4.42, 33.02], [6.49, 2.73, 33.24], [1.94, 1.17, 33.48], [1.93, 3.53, 32.6], [5.54, 5.37, 32.74], [5.47, 2.05, 31.89], [1.94, 1.14, 31.86], [4.06, 3.09, 31.53], [6.49, 4.75, 31.32], [6.91, 3.02, 31.52], [4.59, 4.82, 31.31], [2.79, 2.13, 30.83], [0.94, 5.17, 30.46], [1.1, 2.11, 30.81], [2.44, 5.49, 30.01], [5.49, 3.45, 30.62]], "relaxed_positions_A": [[1.76, 5.02, 7.44], [5.32, 5.01, 7.45], [0.0, 7.34, 9.29], [7.09, 2.68, 9.28], [3.54, 5.01, 9.07], [3.54, 2.56, 9.14], [3.55, 7.46, 9.15], [5.23, 5.01, 10.88], [1.85, 5.01, 10.88], [5.38, 0.0, 10.93], [1.71, 10.02, 10.93], [3.54, 2.52, 12.68], [3.54, 7.5, 12.68], [0.0, 0.0, 12.69], [7.08, 7.58, 12.7], [0.0, 2.45, 12.7], [1.73, 10.02, 14.41], [5.36, 10.02, 14.41], [1.82, 5.01, 14.5], [5.27, 5.01, 14.5], [0.0, 7.52, 16.23], [0.0, 2.51, 16.23], [3.54, 5.01, 16.23], [3.54, 2.57, 16.23], [3.54, 7.45, 16.23], [5.27, 5.01, 17.95], [1.82, 5.01, 17.95], [5.36, 10.02, 18.04], [1.73, 10.02, 18.04], [3.54, 2.51, 19.77], [3.54, 7.52, 19.77], [0.0, 0.0, 19.77], [0.0, 7.58, 19.77], [0.0, 2.44, 19.77], [1.73, 0.0, 21.5], [5.36, 0.0, 21.5], [1.82, 5.01, 21.59], [5.27, 5.01, 21.59], [0.01, 7.57, 23.37], [7.03, 2.5, 23.17], [3.54, 4.92, 23.32], [3.56, 2.52, 23.2], [3.54, 7.36, 23.44], [5.24, 4.84, 25.1], [1.78, 4.84, 25.06], [5.12, 0.14, 25.42], [1.67, 0.25, 24.88], [2.95, 2.48, 27.2], [3.61, 7.26, 26.81], [0.08, 0.17, 26.84], [0.28, 7.69, 26.71], [5.59, 3.25, 28.78], [1.96, 9.43, 29.37], [5.25, 9.22, 28.86], [5.44, 6.19, 40.04], [1.94, 7.93, 40.5], [1.94, 9.49, 40.53], [5.47, 8.52, 39.33], [0.93, 0.32, 39.48], [2.88, 7.06, 39.42], [2.93, 0.31, 39.46], [0.99, 7.06, 39.42], [6.76, 9.56, 38.64], [4.1, 7.87, 38.58], [4.19, 9.56, 38.63], [6.85, 7.87, 38.59], [1.93, 6.16, 38.33], [1.93, 8.71, 37.62], [5.48, 0.4, 37.88], [5.48, 7.1, 37.91], [1.93, 6.19, 36.67], [4.39, 7.83, 36.77], [6.55, 9.62, 36.78], [6.57, 7.83, 36.77], [4.41, 9.62, 36.78], [3.24, 7.05, 35.87], [0.62, 0.36, 35.87], [0.63, 7.05, 35.87], [3.25, 0.36, 35.87], [5.48, 8.71, 35.78], [5.48, 6.22, 35.22], [1.93, 7.94, 35.18], [1.93, 9.58, 35.04], [5.47, 8.47, 34.03], [0.58, 0.35, 34.18], [2.95, 7.15, 34.02], [3.28, 0.36, 34.18], [0.9, 7.14, 34.01], [6.42, 9.69, 33.25], [4.08, 8.02, 33.04], [4.51, 9.69, 33.26], [6.84, 8.03, 33.05], [1.94, 6.24, 32.99], [1.91, 8.91, 32.58], [5.45, 0.32, 31.86], [5.46, 7.05, 32.79], [1.9, 6.08, 31.33], [4.51, 7.54, 31.34], [6.83, 9.31, 31.55], [6.35, 7.6, 31.36], [4.06, 9.28, 31.59], [3.67, 6.19, 30.67], [0.86, 0.34, 30.8], [0.16, 6.38, 30.75], [2.99, 0.33, 30.82], [5.42, 8.9, 30.65], [5.44, 1.17, 40.04], [1.94, 2.92, 40.5], [1.94, 4.47, 40.53], [5.47, 3.5, 39.33], [0.93, 5.33, 39.48], [2.88, 2.05, 39.42], [2.93, 5.33, 39.46], [0.99, 2.05, 39.42], [6.76, 4.55, 38.64], [4.1, 2.86, 38.58], [4.19, 4.55, 38.63], [6.85, 2.86, 38.59], [1.93, 1.15, 38.33], [1.93, 3.7, 37.62], [5.48, 5.42, 37.88], [5.48, 2.09, 37.91], [1.93, 1.17, 36.67], [4.39, 2.82, 36.77], [6.55, 4.61, 36.78], [6.57, 2.82, 36.77], [4.41, 4.61, 36.78], [3.24, 2.04, 35.87], [0.62, 5.37, 35.87], [0.63, 2.04, 35.87], [3.25, 5.37, 35.87], [5.48, 3.7, 35.78], [5.48, 1.21, 35.15], [1.93, 2.86, 35.07], [1.94, 4.5, 35.19], [5.48, 3.93, 34.01], [0.93, 5.26, 33.99], [3.24, 2.05, 34.16], [2.95, 5.27, 33.98], [0.62, 2.04, 34.16], [6.87, 4.37, 33.05], [4.5, 2.72, 33.22], [4.11, 4.39, 33.01], [6.45, 2.71, 33.22], [1.93, 1.14, 33.45], [1.93, 3.53, 32.42], [5.51, 5.36, 32.75], [5.47, 2.04, 31.83], [1.93, 1.12, 31.83], [4.07, 3.06, 31.51], [6.44, 4.76, 31.3], [6.89, 3.03, 31.5], [4.57, 4.82, 31.3], [2.79, 2.11, 30.76], [0.97, 5.17, 30.27], [1.07, 2.1, 30.74], [2.51, 5.45, 29.89], [5.47, 3.45, 30.59]], "largest_force_eV_per_A": 0.05}, "notes_on_the_results": {"warnings": ["Rb₂SnCl₆'s bare levels, and so the dipole, are those of its partly filled plane, and may be far from a real surface's. So may the line-up, where the crystals hardly bond.", "ScB₁₂ has few states at its Fermi level, which its faces, strain or doping can therefore move, and it's calculated without spin–orbit coupling.", "The joined cell has rearranged, moving an atom of Cl in Rb₂SnCl₆ by 2.6 Å, and another search could end elsewhere.", "The crystals have begun to react or mix, and the values include that. These atoms have lost at least half of their shortest bonds to their own crystal, and are bonded to the other: 2 Cl of Rb₂SnCl₆ (from Sn to B)."]}, "run_times": ["structure search with the learned potential PET-MAD and D3 (158 atoms): 605 s on 16 vCPUs (AMD EPYC).", "r²SCAN+rVV10 potentials and edges of a bulk crystal in our DFT code (9 atoms): 10 s on 16 vCPUs (AMD EPYC).", "HSE06 band edges of a bulk crystal in our DFT code (9 atoms): 7 s on 16 vCPUs (AMD EPYC).", "r²SCAN+rVV10 relaxation of a slab in our DFT code, 7 runs (54 to 158 atoms): 33 to 1,705 s each on 16 vCPUs (AMD EPYC, Intel Xeon).", "r²SCAN+rVV10 single point of a slab in our DFT code, 2 runs (158 atoms): 399 to 711 s each on 60 vCPUs (Intel Xeon).", "r²SCAN+rVV10 single point of a slab in our DFT code, 3 runs (54 to 104 atoms): 151 to 199 s each on 16 vCPUs (Intel Xeon)."]}